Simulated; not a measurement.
{"formula": "AgBi2O4", "space_group": "P4/ncc", "property": "effective masses", "method": {"name": "r²SCAN without spin–orbit coupling or phonons, as the bare bands' conductivity masses, averaged over each edge's carriers at 300 K", "program": "The DFT code and BoltzTraP2 26.3.1"}, "notes": ["A carrier's mass is the harmonic mean over directions.", "The distance to the next band is the least at one k-point, among the states within 0.1 eV of the edge.", "Spin–orbit coupling on its heavy atoms can change the masses markedly.", "The moments are held in their order, which a real crystal may have lost at 300 K. Another order, even of nearly the same energy, can halve or double a heavy mass.", "Coordinates of k are in the reciprocal axes of the conventional cell.", "The remaining notes are on the crystal's structure and ground state.", "r²SCAN can choose the wrong magnetic order, or give one to a crystal that really has none."], "caution": "Some of these results are doubtful; see the notes after them.", "values": {"electron_mass_mₑ": 3.7, "electron_masses_by_direction_mₑ": {"in the ab plane": 3.6, "along c": 3.9}, "electron_density_of_states_mass_mₑ": 6.6, "effective_density_of_conduction_states_at_300_K_per_cm3": 4.3e+20, "conduction_bottom_at": "near k = (0.5, 0.03, 0.35)", "distance_to_the_next_conduction_band_of_its_spin_eV": 0.0, "hole_mass_mₑ": 5.0, "hole_masses_by_direction_mₑ": {"in the ab plane": 5.4, "along c": 4.3}, "hole_density_of_states_mass_mₑ": 6.1, "effective_density_of_valence_states_at_300_K_per_cm3": 3.8e+20, "valence_top_at": "X", "distance_to_the_next_valence_band_of_its_spin_eV": 0.02}, "structure": {"origin_choice": 2, "cell": {"a": 8.996, "c": 5.842}, "sites": [["Ag", "4c", 0.25, 0.25, 0.0754], ["Bi", "8f", 0.0757, 0.9243, 0.25], ["O", "16g", 0.0431, 0.1352, 0.0906]], "relaxed_in": "r²SCAN", "starting_structure": "a guess, made by putting other elements into another crystal's structure, and relaxing or resizing it with learned potentials"}, "ground_state": {"method": "r²SCAN", "program": "dft", "energy_above_hull_meV_per_atom": 20, "magnetic_order": "antiferromagnetic"}, "notes_on_the_results": {"notes": ["The gap of these bands, 0.62 eV, is well under HSE06's, 1.78, so their edges may be other states than the real ones, or have other shapes.", "The remaining notes are on the crystal's structure and ground state.", "The ground state's band edges weren't searched for again with spin–orbit coupling, so its gap with that may be too wide.", "Without a U, the gap in r²SCAN of a compound with moments on an open d shell can be several times too narrow."], "on_the_method": {"known_error": "We have no test on magnets or on bands as narrow as its electrons' and holes', whose masses depend strongly on the functional, and whose real carriers often hop as small polarons."}}, "run_times": {"this_property": ["r²SCAN single point with band energies, 6 runs (28 atoms, 90 k-points, spin-polarised): from 21 s (bands at 1 k-point) to 5.1 min (bands at 320 k-points) on 16 vCPUs (AMD EPYC), summing to 15 min.", "BoltzTraP2, band interpolation and Boltzmann transport (28 atoms, 8 bands, 245 irreducible k-points): 4 s on 4 vCPUs (Intel Xeon).", "Together these used 3.9 vCPU-hours."]}}